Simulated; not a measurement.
{"formula": "Ra2Ca2Bi2O", "space_group": "I4/mmm", "property": "band gap", "method": {"name": "HSE06, without phonons or spin–orbit coupling, but for the values that name the coupling", "program": "dft", "known_error": "In our tests on 56 compounds of Tl, Pb or Bi, HSE06 without spin–orbit coupling missed the measured gap by 0.5 eV on average, and was usually too wide."}, "notes": ["The change that spin–orbit coupling makes to the gap is from HSE06 made self-consistent with it.", "The gap with the coupling is the one to compare with measurement.", "In our tests on 16 gaps under 4 eV, HSE06 with the coupling was 0.2 eV narrower than measured on average, and it can be 1 eV narrower in an ionic crystal.", "Coordinates of k are in the reciprocal axes of the conventional cell.", "The remaining notes are on the crystal's structure and ground state.", "Nearly all the compounds of Ra from which the hull is built are copies of like elements' compounds, so a missing competing phase is likelier than usual.", "The ground state's two gaps alone don't show whether spin–orbit coupling has inverted the bands."], "caution": "Some of these results are doubtful; see the notes after them.", "structure": {"cell": {"a": 5.005, "c": 18.227}, "sites": [["Ra", "4e", 0, 0, 0.1646], ["Ca", "4c", 0, 0.5, 0], ["Bi", "4e", 0, 0, 0.3762], ["O", "2a", 0, 0, 0]], "relaxed_in": "r²SCAN+rVV10", "starting_structure": "a guess, made by putting other elements into another crystal's structure, with its cell estimated from like compounds, by learned potentials and a fit to DFT's volumes"}, "values": {"band_gap_eV": 0.93, "gap_type": "direct", "valence_top_at": "zone-boundary point k = (0, 0, 1)", "conduction_bottom_at": "zone-boundary point k = (0, 0, 1)", "least_direct_gap_eV": 0.93, "band_gap_with_spin_orbit_eV": 0.27, "least_direct_gap_with_spin_orbit_eV": 0.27}, "ground_state": {"method": "r²SCAN+rVV10", "program": "dft", "energy_above_hull_meV_per_atom": 0, "band_gap_eV": 0.71, "band_gap_with_spin_orbit_eV": 0.12, "magnetic_order": "none"}, "notes_on_the_results": {"notes": ["In so narrow a gap the coupling may have inverted the bands, which this calculation doesn't check."]}, "run_times": {"this_property": ["HSE06 single point (7 atoms, 64 k-points): 23 s on 16 vCPUs (Intel Xeon).", "HSE06+SOC single point (7 atoms, 64 k-points): 1.8 h on 32 vCPUs (Intel Xeon).", "HSE06+SOC single point with band energies, 2 runs (7 atoms, 64 k-points, bands at 3 k-points): 68 to 69 min each on 32 vCPUs (AMD EPYC).", "Together these used 130 vCPU-hours."]}}